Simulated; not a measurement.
{"material": "P4₂/mnm RuO₂(101) on P6₃mc CdSe(10-10)", "family": "metals on semiconductors and insulators", "design": {"substrate": "CdSe", "film": "RuO2", "fit": 1}, "method": "One abrupt interface between two stoichiometric slabs in vacuum, at 0 K, with the film strained to the substrate. Indices are on the axes of each space group's standard setting. Each crystal was relaxed beforehand in r²SCAN+rVV10 in VASP. The learned potential PET-MAD ranked its faces and endings, and with D3 chose the arrangement, and but for magnetic metals and some other magnets set the film's thinning and inner displacements and each slab's far face, which DFT holds as they are. r²SCAN+rVV10 in our DFT code (PAW, 480 eV, dipole correction) relaxed up to 6 Å on each side of the interface, and the same atoms of each slab alone, for up to three pairs of endings. The values are those of the pair with the highest work of separation less the cost of its two cuts, which is the potential's less what the bare slabs gain in DFT. Band edges are those of the unstrained bulk crystals in HSE06, plus any spin–orbit shift from r²SCAN in VASP, lined up by the atoms' potentials in each slab's middle, and followed to the interface along any field there.", "check_against_measurements": {"summary": "The barriers were compared with published measurements on 249 pairs, whatever face was measured and with a pair's two barriers related by its measured gap, and were 0.45 eV off for electrons and 0.53 for holes (root mean square), with the largest misses on wide gaps. Their differences between two substrates under one metal beat predicting none, though for electrons only narrowly without the gaps of over 5 eV, but those between two metals on one substrate didn't: they were 0.44 eV off against 0.38, though 70% of those measured at 0.2 eV or more had the right sign. The works were compared with those of 62 pairs, mostly from liquid drops on ceramics or glass and then raised by 28% (the median by which the solid metals' calculated surface energies exceed their liquids' measured surface tensions), and were 0.76 J/m² too high on average, most of all on nitrides, SiC and diamond, and their differences were worse than predicting none (1.04 against 0.54 J/m²). The dipole is unchecked. Where two metals' barriers were calculated to differ by 0.65 eV or more, the measured difference was typically a third of that, so a ranking of metals is the calculation's, and may not hold in real contacts. The 25 electron barriers that were calculated at 0.6 eV or less, with 1.5 eV or more for holes, were 0.5 eV too low on average. About a fifth of the library was added after this comparison: most of its magnets, ordered alloys and semimetals, every crystal of over 24 atoms, and those with Pr, Nd or a noble gas. Eleven electron barriers with those metals, seven of them Cr's, were then 0.77 eV off, or 0.43 without Cr on BN, which was 2.2 eV too low. Three more were stopped unfinished.", "properties": {"electron barrier": {"bar": "missed, with an error in a change of substrate of 0.63 eV, against a bar of 0.40 and 1.31 for predicting no change", "least_change_taken_as_resolved": "0.65 eV"}, "hole barrier": {"bar": "missed, with an error in a change of substrate of 0.80 eV, against a bar of 0.40 and 1.71 for predicting no change", "least_change_taken_as_resolved": "0.8 eV"}}, "failed": {"a barrier's change between two metals on one substrate": "an error of 0.44 eV, against a bar of 0.40 and 0.38 for predicting no change", "work of separation": "an error in a change of 1.04 J/m², against a bar of 0.45 and 0.54 for predicting no change"}}, "known_limit": "Against measurements of liquid metals on crystals with a gap, this method's works of separation did worse than predicting no change. They are those of ideal, clean faces, and can be many times the measured ones, above all on diamond, SiC and nitrides.", "warnings": ["Nothing tests how far the two crystals would react in time, or whether this interface could be grown. Other faces, endings or oxygen contents can give very different values."], "substrate": {"formula": "CdSe", "space_group": "P6_3mc", "lattice_lengths_A": [4.328, 4.328, 7.049], "face": "(10-10)", "cells_in_the_ending": 1, "outer_planes_before_relaxing": "CdSe, CdSe at 1.2 Å", "on_the_relaxed_bare_face": "each element's outermost atom lies at a depth of 0.0 Å for Se and 0.8 Å for Cd", "hse06_gap_eV": 1.46, "r2scan_rvv10_gap_without_spin_orbit_coupling_eV": 1.08, "spin_orbit_coupling_included": true, "bare_ionisation_energy_eV": 6.23, "bare_electron_affinity_eV": 4.77}, "film": {"formula": "RuO2", "space_group": "P4_2/mnm", "lattice_lengths_A": [4.469, 4.469, 3.11], "face": "(101)", "cells_in_the_ending": 1, "outer_planes_before_relaxing": "O₂, Ru₂ at 0.8 Å, O₂ at 1.6 Å, O₂ at 2.6 Å", "on_the_relaxed_bare_face": "each element's outermost atom lies at a depth of 0.0 Å for O and 0.8 Å for Ru", "note": "The lattice lengths are the unstrained crystal's, and the bare levels the strained film's.", "bare_work_function_eV": 5.42}, "fit": "4 cells of RuO₂(101) on 3 of CdSe(10-10), with [010] along [1-210], in 91.5 Å² and 192 atoms; the film is strained by −2.9% and −3.1% in the plane and +2.6% along its normal", "values": {"electron_barrier_eV": 0.71, "hole_barrier_eV": 0.74, "work_of_separation_J_per_m2": 0.75, "shortest_distance_across_A": 2.32, "interface_dipole_eV": -0.06}, "standard_errors": {}, "definitions": {"electron_barrier_eV": "The substrate's conduction edge less the Fermi level.", "hole_barrier_eV": "The Fermi level less the substrate's valence edge.", "work_of_separation_J_per_m2": "The energy to part the interface into two relaxed slabs, with the film still strained.", "shortest_distance_across_A": "The shortest distance between an atom of the substrate and one of the film.", "interface_dipole_eV": "How far joining raises the film's levels against the substrate's, from where a common vacuum level puts them."}, "search": ["the learned potential PET-MAD, with D3's dispersion, relaxed 32 placings, and has a work of separation of 0.70 J/m² for this one", "CdSe ends, before relaxing and in one cell of its face, in CdSe, CdSe at 1.2 Å", "RuO₂ ends, before relaxing and in one cell of its face, in O₂, Ru₂ at 0.8 Å, O₂ at 1.6 Å, O₂ at 2.6 Å"], "other_endings": [], "bonding": "shortest distance across 2.32 Å (O–Cd, the film's atom first); contacts within 1.17 times their covalent radii and 0.7 Å of both atoms' shortest: O–Cd 3.3 per nm² at 2.32–2.40 Å, Ru–Se 3.3 per nm² at 2.59–2.66 Å", "structure": {"cell_A": [[4.328, 0.0, 0.0], [0.0, 21.146, 0.0], [0.0, 0.0, 48.0]], "symbols": "Cd Se Cd Se Cd Se Cd Se Cd Se Cd Se Cd Se Cd Se Cd Se Cd Se Cd Se Cd Se Cd Se Cd Se Cd Se Cd Se Cd Se Cd Se Cd Se Cd Se Cd Se Cd Se Cd Se Cd Se Cd Se Cd Se Cd Se Cd Se Cd Se Cd Se Cd Se Cd Se Cd Se Cd Se Cd Se Cd Se O O Ru Ru O O O O Ru Ru O O O O Ru Ru O O O O Ru Ru O O O O Ru Ru O O O O Ru Ru O O O O Ru Ru O O O O Ru Ru O O O O Ru Ru O O O O Ru Ru O O O O Ru Ru O O O O Ru Ru O O O O Ru Ru O O O O Ru Ru O O O O Ru Ru O O O O Ru Ru O O O O Ru Ru O O O O Ru Ru O O O O Ru Ru O O O O Ru Ru O O", "substrate_atoms": 72, "positions_from_the_learned_potential_A": [[2.17, 6.54, 7.9], [2.16, 4.15, 7.06], [0.0, 3.52, 8.41], [0.0, 0.8, 8.53], [0.0, 7.0, 11.05], [4.33, 4.35, 10.97], [2.16, 3.52, 12.24], [2.16, 0.87, 12.24], [2.16, 7.05, 14.74], [2.16, 4.39, 14.74], [0.0, 3.52, 15.99], [0.0, 0.87, 15.99], [4.33, 7.05, 18.49], [4.33, 4.39, 18.49], [2.16, 3.52, 19.74], [2.16, 0.87, 19.74], [2.16, 7.05, 22.24], [2.16, 4.39, 22.24], [4.32, 3.38, 23.39], [4.32, 0.77, 23.59], [0.04, 6.97, 25.84], [0.68, 4.46, 25.72], [2.93, 3.82, 27.12], [2.01, 1.31, 27.24], [2.17, 13.58, 7.9], [2.16, 11.2, 7.06], [0.0, 10.57, 8.41], [0.0, 7.85, 8.53], [0.0, 14.05, 11.05], [4.33, 11.4, 10.97], [2.16, 10.57, 12.24], [2.16, 7.92, 12.24], [2.16, 14.1, 14.74], [2.16, 11.44, 14.74], [0.0, 10.57, 15.99], [0.0, 7.92, 15.99], [4.33, 14.1, 18.49], [4.33, 11.44, 18.49], [2.16, 10.57, 19.74], [2.16, 7.92, 19.74], [2.16, 14.1, 22.24], [2.16, 11.44, 22.24], [0.0, 10.6, 23.45], [4.33, 7.96, 23.42], [4.16, 13.97, 26.09], [0.45, 11.36, 25.93], [2.7, 10.16, 26.93], [2.22, 7.6, 27.19], [2.17, 20.63, 7.9], [2.16, 18.25, 7.06], [0.0, 17.62, 8.41], [0.0, 14.9, 8.53], [0.0, 21.1, 11.05], [4.33, 18.45, 10.97], [2.16, 17.62, 12.24], [2.16, 14.97, 12.24], [2.16, 21.14, 14.74], [2.16, 18.49, 14.74], [0.0, 17.62, 15.99], [0.0, 14.97, 15.99], [4.33, 21.14, 18.49], [4.33, 18.49, 18.49], [2.16, 17.62, 19.74], [2.16, 14.97, 19.74], [2.16, 21.14, 22.24], [2.16, 18.49, 22.24], [4.32, 17.61, 23.49], [4.3, 14.93, 23.57], [4.1, 0.11, 26.26], [3.6, 18.63, 25.88], [1.34, 17.53, 27.02], [1.95, 14.97, 27.23], [2.19, 4.55, 40.93], [1.78, 7.19, 40.94], [1.0, 5.71, 40.14], [2.97, 8.36, 40.13], [3.94, 6.8, 39.31], [0.03, 4.16, 39.31], [2.21, 8.18, 38.37], [1.76, 5.53, 38.38], [0.89, 9.28, 37.55], [3.08, 6.63, 37.55], [3.93, 5.1, 36.68], [0.04, 7.74, 36.69], [2.18, 6.45, 35.77], [1.79, 9.09, 35.78], [0.9, 7.58, 34.92], [3.07, 4.94, 34.92], [3.92, 8.68, 34.08], [0.04, 6.04, 34.08], [2.2, 4.78, 33.13], [1.74, 7.42, 33.14], [0.89, 5.89, 32.29], [3.05, 8.51, 32.3], [3.84, 6.93, 31.47], [0.02, 4.34, 31.47], [2.2, 8.38, 30.54], [1.68, 5.75, 30.48], [0.75, 4.17, 29.72], [3.05, 6.85, 29.63], [3.77, 5.25, 28.83], [0.05, 7.96, 29.04], [2.19, 9.84, 40.93], [1.78, 12.48, 40.94], [1.0, 11.0, 40.14], [2.97, 13.64, 40.13], [3.94, 12.08, 39.31], [0.03, 9.44, 39.31], [2.21, 13.46, 38.37], [1.76, 10.82, 38.38], [0.89, 14.56, 37.55], [3.08, 11.92, 37.55], [3.93, 10.39, 36.68], [0.04, 13.03, 36.69], [2.18, 11.74, 35.77], [1.79, 14.38, 35.78], [0.9, 12.87, 34.92], [3.07, 10.22, 34.92], [3.94, 13.98, 34.08], [0.05, 11.33, 34.09], [2.22, 10.06, 33.15], [1.77, 12.72, 33.16], [0.92, 11.17, 32.31], [3.08, 13.83, 32.3], [3.92, 12.26, 31.5], [0.06, 9.62, 31.51], [2.24, 13.66, 30.54], [1.75, 11.03, 30.53], [0.81, 9.45, 29.75], [3.15, 12.12, 29.75], [3.82, 10.55, 28.9], [0.03, 13.22, 28.91], [2.19, 15.12, 40.93], [1.78, 17.76, 40.94], [1.0, 16.29, 40.14], [2.97, 18.93, 40.13], [3.94, 17.37, 39.31], [0.03, 14.73, 39.31], [2.21, 18.75, 38.37], [1.76, 16.11, 38.38], [0.89, 19.85, 37.55], [3.08, 17.21, 37.55], [3.93, 15.68, 36.68], [0.04, 18.32, 36.69], [2.18, 17.02, 35.77], [1.79, 19.67, 35.78], [0.9, 18.15, 34.92], [3.07, 15.51, 34.92], [3.93, 19.26, 34.09], [0.05, 16.61, 34.07], [2.23, 15.35, 33.15], [1.77, 17.99, 33.16], [0.94, 16.43, 32.28], [3.07, 19.09, 32.31], [3.95, 17.55, 31.51], [0.09, 14.89, 31.44], [2.27, 18.94, 30.53], [1.83, 16.28, 30.53], [0.92, 14.73, 29.63], [3.22, 17.37, 29.74], [4.04, 15.95, 28.91], [0.25, 18.45, 28.91], [2.19, 20.41, 40.93], [1.78, 1.91, 40.94], [1.0, 0.43, 40.14], [2.97, 3.07, 40.13], [3.94, 1.51, 39.31], [0.03, 20.02, 39.31], [2.21, 2.89, 38.37], [1.76, 0.25, 38.38], [0.89, 3.99, 37.55], [3.08, 1.35, 37.55], [3.93, 20.96, 36.68], [0.04, 2.46, 36.69], [2.18, 1.17, 35.77], [1.79, 3.81, 35.78], [0.9, 2.29, 34.92], [3.07, 20.8, 34.92], [3.92, 3.4, 34.06], [0.04, 0.76, 34.08], [2.21, 20.64, 33.16], [1.75, 2.14, 33.15], [0.9, 0.61, 32.31], [3.03, 3.22, 32.26], [3.9, 1.68, 31.43], [0.08, 20.18, 31.51], [2.12, 3.04, 30.49], [1.77, 0.41, 30.56], [0.88, 20.01, 29.77], [3.06, 1.46, 29.62], [3.97, 21.1, 28.95], [4.2, 2.74, 28.84]], "relaxed_positions_A": [[2.17, 6.54, 7.9], [2.16, 4.15, 7.06], [0.0, 3.52, 8.41], [0.0, 0.8, 8.53], [0.0, 7.0, 11.05], [4.33, 4.35, 10.97], [2.16, 3.52, 12.24], [2.16, 0.87, 12.24], [2.16, 7.05, 14.74], [2.16, 4.39, 14.74], [0.0, 3.52, 15.99], [0.0, 0.87, 15.99], [4.33, 7.05, 18.49], [4.33, 4.39, 18.49], [2.16, 3.52, 19.74], [2.16, 0.87, 19.74], [2.16, 7.05, 22.24], [2.16, 4.39, 22.24], [4.32, 3.38, 23.38], [4.33, 0.78, 23.58], [0.01, 7.0, 25.86], [0.55, 4.46, 25.75], [2.77, 3.92, 27.16], [2.05, 1.34, 27.24], [2.17, 13.58, 7.9], [2.16, 11.2, 7.06], [0.0, 10.57, 8.41], [0.0, 7.85, 8.53], [0.0, 14.05, 11.05], [4.33, 11.4, 10.97], [2.16, 10.57, 12.24], [2.16, 7.92, 12.24], [2.16, 14.1, 14.74], [2.16, 11.44, 14.74], [0.0, 10.57, 15.99], [0.0, 7.92, 15.99], [4.33, 14.1, 18.49], [4.33, 11.44, 18.49], [2.16, 10.57, 19.74], [2.16, 7.92, 19.74], [2.16, 14.1, 22.24], [2.16, 11.44, 22.24], [-0.0, 10.6, 23.44], [4.33, 7.96, 23.42], [4.13, 13.99, 26.1], [0.37, 11.36, 25.94], [2.59, 10.22, 27.01], [2.2, 7.63, 27.23], [2.17, 20.63, 7.9], [2.16, 18.25, 7.06], [0.0, 17.62, 8.41], [0.0, 14.9, 8.53], [0.0, 21.1, 11.05], [4.33, 18.45, 10.97], [2.16, 17.62, 12.24], [2.16, 14.97, 12.24], [2.16, 21.14, 14.74], [2.16, 18.49, 14.74], [0.0, 17.62, 15.99], [0.0, 14.97, 15.99], [4.33, 21.14, 18.49], [4.33, 18.49, 18.49], [2.16, 17.62, 19.74], [2.16, 14.97, 19.74], [2.16, 21.14, 22.24], [2.16, 18.49, 22.24], [4.32, 17.6, 23.48], [4.31, 14.93, 23.56], [4.15, 0.14, 26.24], [3.7, 18.64, 25.88], [1.47, 17.62, 27.07], [1.92, 15.01, 27.24], [2.2, 4.54, 40.95], [1.79, 7.18, 40.95], [1.01, 5.71, 40.15], [2.98, 8.35, 40.15], [3.95, 6.79, 39.32], [0.03, 4.15, 39.32], [2.22, 8.17, 38.38], [1.77, 5.52, 38.39], [0.89, 9.27, 37.56], [3.09, 6.63, 37.56], [3.94, 5.09, 36.7], [0.04, 7.73, 36.7], [2.19, 6.44, 35.79], [1.8, 9.09, 35.79], [0.91, 7.57, 34.94], [3.07, 4.93, 34.94], [3.94, 8.67, 34.09], [0.04, 6.03, 34.09], [2.21, 4.77, 33.15], [1.75, 7.42, 33.15], [0.9, 5.88, 32.3], [3.06, 8.5, 32.31], [3.85, 6.91, 31.49], [0.04, 4.33, 31.49], [2.21, 8.37, 30.55], [1.68, 5.75, 30.5], [0.77, 4.17, 29.71], [3.03, 6.83, 29.63], [3.77, 5.23, 28.83], [0.04, 7.93, 29.1], [2.2, 9.83, 40.95], [1.79, 12.47, 40.95], [1.01, 10.99, 40.15], [2.98, 13.64, 40.15], [3.95, 12.08, 39.32], [0.03, 9.43, 39.32], [2.22, 13.45, 38.38], [1.77, 10.81, 38.39], [0.89, 14.56, 37.56], [3.09, 11.91, 37.56], [3.94, 10.38, 36.7], [0.04, 13.02, 36.7], [2.19, 11.73, 35.79], [1.8, 14.37, 35.79], [0.91, 12.86, 34.94], [3.07, 10.21, 34.94], [3.95, 13.97, 34.09], [0.05, 11.32, 34.1], [2.22, 10.06, 33.16], [1.77, 12.71, 33.16], [0.92, 11.16, 32.31], [3.08, 13.81, 32.32], [3.92, 12.26, 31.5], [0.06, 9.62, 31.5], [2.24, 13.65, 30.55], [1.75, 11.02, 30.52], [0.84, 9.43, 29.74], [3.16, 12.11, 29.73], [3.85, 10.55, 28.93], [0.03, 13.22, 28.9], [2.2, 15.11, 40.95], [1.79, 17.76, 40.95], [1.01, 16.28, 40.15], [2.98, 18.92, 40.15], [3.95, 17.36, 39.32], [0.03, 14.72, 39.32], [2.22, 18.74, 38.38], [1.77, 16.1, 38.39], [0.89, 19.84, 37.56], [3.09, 17.2, 37.56], [3.94, 15.67, 36.7], [0.04, 18.31, 36.7], [2.19, 17.02, 35.79], [1.8, 19.66, 35.79], [0.91, 18.14, 34.94], [3.07, 15.5, 34.94], [3.94, 19.25, 34.1], [0.05, 16.6, 34.09], [2.23, 15.35, 33.16], [1.78, 17.99, 33.16], [0.94, 16.43, 32.3], [3.08, 19.09, 32.32], [3.95, 17.55, 31.51], [0.1, 14.88, 31.47], [2.28, 18.94, 30.53], [1.82, 16.28, 30.54], [0.94, 14.73, 29.63], [3.21, 17.35, 29.73], [4.01, 15.9, 29.01], [0.22, 18.45, 28.94], [2.2, 20.4, 40.95], [1.79, 1.9, 40.95], [1.01, 0.42, 40.15], [2.98, 3.06, 40.15], [3.95, 1.5, 39.32], [0.03, 20.01, 39.32], [2.22, 2.88, 38.38], [1.77, 0.24, 38.39], [0.89, 3.98, 37.56], [3.09, 1.34, 37.56], [3.94, 20.95, 36.7], [0.04, 2.45, 36.7], [2.19, 1.16, 35.79], [1.8, 3.8, 35.79], [0.91, 2.28, 34.94], [3.07, 20.79, 34.94], [3.94, 3.39, 34.08], [0.04, 0.75, 34.09], [2.22, 20.64, 33.16], [1.76, 2.14, 33.16], [0.91, 0.6, 32.32], [3.05, 3.22, 32.28], [3.91, 1.67, 31.45], [0.09, 20.18, 31.5], [2.16, 3.06, 30.5], [1.77, 0.43, 30.57], [0.88, 20.02, 29.75], [3.07, 1.47, 29.62], [3.98, 21.1, 28.93], [4.31, 2.68, 28.97]], "largest_force_eV_per_A": 0.06}, "run_times": ["structure search with the learned potential PET-MAD and D3 (192 atoms): 347 s on 16 vCPUs (AMD EPYC).", "r²SCAN+rVV10 potentials and edges of a bulk crystal in our DFT code (4 atoms): 6 s on 16 vCPUs (AMD EPYC).", "HSE06 band edges of a bulk crystal in our DFT code (4 atoms): 26 s on 16 vCPUs (Intel Xeon).", "r²SCAN+rVV10 relaxation of a slab in our DFT code, 3 runs (72 to 192 atoms): 94 to 3,838 s each on 16 vCPUs (Intel Xeon).", "r²SCAN+rVV10 single point of a slab in our DFT code (192 atoms): 279 s on 60 vCPUs (Intel Xeon).", "r²SCAN+rVV10 single point of a slab in our DFT code, 2 runs (72 to 120 atoms): 138 to 154 s each on 16 vCPUs (AMD EPYC, Intel Xeon)."]}